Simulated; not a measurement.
{"series": "Competing phases: perovskite CaTiO₃ with n times 1 Sn for Ti, with its cations in a quasi-random order, stress-free", "what_changes": "the share", "about": "These values are gathered from the members' own records, and the series may have further members that aren't given here. A pair of members is compared in the methods that have both. The methods disagree on it if two put it in opposite orders, each by more than any stated margin, and it's otherwise too close to tell if one is within that margin. Signs are counted likewise. A percentage is null where the mean size is within the margin. Agreement between methods doesn't show that they're right.", "quantities": [{"quantity": "its energy over the compounds into which it could split, in meV per formula unit", "methods_and_checks": ["DFT in VASP at 0 K, in small ordered cells, from structures that the learned potential PET-MAD proposed. Each functional has its own relaxations, but for HSE06, which is on the r²SCAN+rVV10 structures. For such cells it has no check against measurements. A doped cell is one arrangement in one shape of cell, either of which can decide the sign of a change."], "members": [{"member": "n = 1 in 8 formula units, Ca₈Ti₇SnO₂₄", "r²SCAN+rVV10": 22.8, "PBEsol": 23.5, "LDA": 24.7, "HSE06": 20.8}, {"member": "n = 2 in 8 formula units, Ca₈Ti₆Sn₂O₂₄", "note": "As the cell repeats, its added Sn atoms form endless rows of sites under 4 Å apart.", "r²SCAN+rVV10": 33.5, "PBEsol": 34.2, "LDA": 34.7, "HSE06": 33.1}, {"member": "n = 3 in 8 formula units, Ca₈Ti₅Sn₃O₂₄", "note": "As the cell repeats, its added Sn atoms form endless sheets of sites under 4 Å apart.", "r²SCAN+rVV10": 38.9, "PBEsol": 39.8, "LDA": 41.3, "HSE06": 38.3}, {"member": "n = 4 in 8 formula units, Ca₈Ti₄Sn₄O₂₄", "note": "As the cell repeats, its added Sn atoms form an endless network of sites under 4 Å apart.", "r²SCAN+rVV10": 47.3, "PBEsol": 49.1, "LDA": 52.5, "HSE06": 48.9}, {"member": "n = 5 in 8 formula units, Ca₈Ti₃Sn₅O₂₄", "note": "As the cell repeats, its remaining Ti atoms form endless sheets of sites under 4 Å apart.", "r²SCAN+rVV10": 36.7, "PBEsol": 37.7, "LDA": 39.8, "HSE06": 39.1}, {"member": "n = 6 in 8 formula units, Ca₈Ti₂Sn₆O₂₄", "note": "As the cell repeats, its remaining Ti atoms form endless rows of sites under 4 Å apart.", "r²SCAN+rVV10": 31.0, "PBEsol": 31.8, "LDA": 33.5, "HSE06": 32.5}, {"member": "n = 7 in 8 formula units, Ca₈TiSn₇O₂₄", "r²SCAN+rVV10": 20.9, "PBEsol": 22.5, "LDA": 22.3, "HSE06": 23.2}], "agreement": {"margin": 1.5, "all methods": {"on_each_member's_sign": {"agree": 7, "disagree": 0}, "on_each_pair's_order": {"agree": 18, "disagree": 1, "too_close_to_tell": 2}}, "PBEsol against r²SCAN+rVV10": {"on_each_member's_sign": {"agree": 7, "disagree": 0}, "on_each_pair's_order": {"agree": 20, "disagree": 0, "too_close_to_tell": 1}, "mean_difference": 1.07, "mean_absolute_difference_as_percent_of_the_mean_size": 3.2, "mean_absolute_difference_in_changes_between_members_as_percent_of_their_mean_size": 4.5}, "LDA against r²SCAN+rVV10": {"on_each_member's_sign": {"agree": 7, "disagree": 0}, "on_each_pair's_order": {"agree": 19, "disagree": 0, "too_close_to_tell": 2}, "mean_difference": 2.53, "mean_absolute_difference_as_percent_of_the_mean_size": 7.7, "mean_absolute_difference_in_changes_between_members_as_percent_of_their_mean_size": 13.7}, "HSE06 against r²SCAN+rVV10": {"on_each_member's_sign": {"agree": 7, "disagree": 0}, "on_each_pair's_order": {"agree": 18, "disagree": 1, "too_close_to_tell": 2}, "mean_difference": 0.686, "mean_absolute_difference_as_percent_of_the_mean_size": 4.7, "mean_absolute_difference_in_changes_between_members_as_percent_of_their_mean_size": 17.9}}}]}